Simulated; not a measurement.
{"reaction": "Ni(EtCp)2 + HCOOH → Ni(EtCp)(HCOO) + EtCpH", "what": "Protolysis in the gas: the HCOO of HCOOH takes the place of EtCp on Ni, and that leaves with its H.", "abbreviations": {"EtCpH": "1-ethylcyclopentadiene, C7H10", "EtCp": "ethylcyclopentadienyl, C7H9", "HCOO": "formate"}, "about": "One reaction of two uncharged molecules in the gas. The first is a precursor for atomic layer or chemical vapour deposition, a fragment of one or the product of its earlier exchanges, and the other a co-reactant, etchant, by-product or radical that it may meet. Such reactions run where doses overlap, and are only analogues of those on a surface. The reaction was listed by rule, so the same pair may react faster in another way, and its molecules may never have been made. Each is taken as a monomer, though some, such as BH3 and many of Al's, dimerise. Formulas show which atoms are joined, and no multiple bonds.", "method": {"program": "PySCF 2.15.1, in Gaussian basis sets with density fitting. Elements beyond Kr have scalar-relativistic core potentials, and lighter ones no relativity.", "search": "The learned potential OrbMol-v2 searched each molecule's shapes, conformers and spins. It sought the path from random guesses with the bonds half made, and by drawing the free molecules together, and followed each saddle down on both sides. Isomers of one complex are taken to interconvert freely.", "structures": "The lowest few forms of each molecule and the lowest path's saddles were relaxed in ωB97X-D3(BJ), in def2-TZVP with def2-SVP on C and H. So were that path's intermediates, and the reactants' complex and the deepest one where the potential binds them by over 34 kJ/mol, in one whole spin. That functional also gave the harmonic vibrations (by finite differences), the dipoles, the Mayer bond orders and the Hirshfeld charges, whose free atoms are spherical, spin-restricted Hartree–Fock ones.", "energies": "Single points on those structures in def2-TZVPD, with no counterpoise correction. ωB97M-V is the main method, and each molecule has the spin that is lowest in it. Open shells are unrestricted, and so is a singlet saddle, pair's complex or molecule with a partly filled d shell, where ωB97X-D3(BJ) finds that lower. Those states were tested for stability only in that functional, from which the others start. The d⁰ molecules of Cr, Ru and Os were tested too, unless a doubt says otherwise, but are taken as open shells only where all four functionals prefer that by 8 kJ/mol or more, since exact exchange favours it. Other singlet molecules are restricted and untested. r²SCAN has no exact exchange, and usually puts barriers too low. Spin–orbit coupling is left out, but for the levels of free O, OH and halogen atoms, which are from separate first-order PBE0 runs in our DFT code.", "thermal_terms": "Ideal gases at 1 bar, of rigid rotors with unscaled harmonic vibrations, each in one conformer. The entropy of modes under about 100 cm⁻¹ is damped by Grimme's formula. All the methods share these terms.", "rates": "Transition-state theory from the free reactants over each saddle, with Eckart's tunnelling. That is in series with their meeting, as hard spheres 5 Å across, and with the products' parting, by detailed balance with such a meeting (or for a single product, with its falling apart at kT/h). They're forward rates, in the limit of high pressure, with any complex in a steady state. An error of 10 kJ/mol changes one eightfold at 300 °C. The shared entropies' error can be tenfold too, and isn't in the spread."}, "known_errors": ["Against measurements on small molecules, ωB97M-V missed three of our five marks. Its reaction enthalpies are off by 7 kJ/mol on average (8%) in 27 cases with no transition metal, which passed, and by 20 (24%) in 14 with one, which missed. Its 16 rates of abstraction are off threefold on average, which passed. Its 12 other rates are off twentyfold, and their changes between like cases by 106%, which missed. The worst are its only two of transition metals: Ti(NMe2)4 with NH3 is ten million times too slow, for no known reason, and Fe(CO)4 with H2, which changes spin, 20,000 times too fast. Its 20 activation energies are off by 7 kJ/mol (42%), which missed. In that order CCSD(T), which lacks that Ti case, is off by 6%, 16%, elevenfold, eightfold and 21%. Four more cases have no calculated rate. Nearly all the rates are of silanes and germanes, and none is of Mo, W, Ru, Rh or Ir, nor of an exchange between centres, a silylation, an addition to an oxo or a transfer of O.", "In 47 random cases with a rate, most of them small, a separate search from other random starts gave one over ten times higher in 1 (2%), by 300,000 times, and over ten times lower in 2.", "DFT refines only the potential's lowest saddle for a stage, unless that fails. "], "molecules": {"Ni(EtCp)2": {"spin": "triplet", "other_spins_over_it_kJ_mol": {"singlet, as one determinant that mixes spins (⟨S²⟩ is 1.01 in ωB97M-V), so the pure spin's gap can be twice this": {"ωB97M-V": 42.8, "PW6B95-D3(BJ)": 38.4, "PBE0-D3(BJ)": 39.2, "r²SCAN-D4": 33.1}}, "reacting_bonds": ["Ni–C 2.18 Å, order 0.38; summed over that group's 5 donor atoms, 1.85"], "charges_e": ["Ni +0.22"], "dipole_D": 0.49, "symmetry_number": 1}, "HCOOH": {"spin": "singlet", "reacting_bonds": ["H–O 0.97 Å, order 0.95"], "dipole_D": 1.52, "symmetry_number": 1}, "Ni(EtCp)(HCOO)": {"spin": "triplet", "other_spins_over_it_kJ_mol": {"singlet, as one determinant that mixes spins (⟨S²⟩ is 0.68 in ωB97M-V), so the pure spin's gap can be twice this": {"ωB97M-V": 27.7, "PW6B95-D3(BJ)": 23.8, "PBE0-D3(BJ)": 26.5, "r²SCAN-D4": 13.1}}, "reacting_bonds": ["Ni–O 2.06 Å, order 0.47; summed over that group's 2 donor atoms, 0.93"], "charges_e": ["Ni +0.32"], "dipole_D": 1.57, "symmetry_number": 1}, "EtCpH": {"spin": "singlet", "reacting_bonds": ["H–C 1.11 Å, order 0.92"], "dipole_D": 0.76, "symmetry_number": 1}}, "reaction_enthalpy_at_298_K_kJ_mol": {"ωB97M-V": 28.3, "PW6B95-D3(BJ)": 33.5, "PBE0-D3(BJ)": 31.6, "r²SCAN-D4": 38.8, "range": "10.5 kJ/mol, 32% of their mean size", "signs": "agree"}, "of_which_zero_point_kJ_mol": -1.9, "reaction_entropy_at_298_K_J_mol_K": 27.4, "ωB97M-V_reaction_free_energy_at_1_bar_kJ_mol": {"100 °C": 18.2, "200 °C": 15.5, "300 °C": 13.0, "400 °C": 10.5}, "paths": [{"whole_spin": "triplet", "tries": 224, "path": "The lowest found. A lower one may exist.", "stages": [{"saddle_between": "the reactants' complex and the products' complex, by descents on the potential, whose saddle is like this one", "imaginary_mode_cm-1": "1484i", "enthalpy_over_the_free_reactants_at_298_K_kJ_mol": {"ωB97M-V": 62.0, "PW6B95-D3(BJ)": 66.7, "PBE0-D3(BJ)": 47.8, "r²SCAN-D4": 38.2, "range": "28.5 kJ/mol, 53% of their mean size", "signs": "agree"}, "of_which_zero_point_kJ_mol": -11.5, "entropy_at_298_K_J_mol_K": -172.9, "parting": ["Ni–C 2.25 Å, order 0.37; summed over that group's 5 donor atoms, 0.83", "H–O 1.24 Å, order 0.43"], "forming": ["Ni–O 2.03 Å, order 0.40; summed over that group's 2 donor atoms, 0.43", "H–C 1.41 Å, order 0.46"], "charge_on_the_first_reactants_atoms_e": 0.1, "spin_on_them": 1.94, "structure_Å": "Ni 0.00 0.00 0.00; C -3.98 -3.69 0.63; H -4.34 -4.68 0.96; H -4.82 -3.17 0.15; H -3.69 -3.12 1.52; C -2.80 -3.84 -0.34; H -3.10 -4.45 -1.21; H -1.99 -4.40 0.15; C -2.24 -2.53 -0.84; C -1.04 -2.41 -1.63; H -0.68 -3.19 -2.31; C -0.85 -1.00 -1.91; H -0.16 -0.58 -2.64; C -1.86 -0.30 -1.23; H -2.07 0.77 -1.31; C -2.70 -1.25 -0.56; H -3.55 -1.00 0.09; C 3.05 -1.17 -1.59; H 3.63 -1.29 -0.66; H 2.14 -1.79 -1.49; H 3.65 -1.59 -2.41; C 2.69 0.29 -1.85; H 2.16 0.38 -2.81; H 3.62 0.88 -1.96; C 1.84 0.91 -0.77; C 1.97 0.72 0.64; H 2.68 0.06 1.13; C 0.97 1.49 1.29; H 0.78 1.52 2.36; C 0.22 2.17 0.29; H -0.63 2.83 0.46; C 0.76 1.83 -0.98; H 0.40 2.16 -1.95; O -0.18 -1.40 1.45; C 0.29 -2.55 1.40; H 0.54 -3.05 2.36; O 0.50 -3.23 0.35; H -0.16 -2.75 -0.59"}], "lowest_complexes_found": [{"what": "the reactants' complex", "enthalpy_over_the_free_reactants_at_298_K_kJ_mol": {"ωB97M-V": -26.6, "PW6B95-D3(BJ)": -25.1, "PBE0-D3(BJ)": -26.2, "r²SCAN-D4": -26.9, "range": "1.8 kJ/mol, 7% of their mean size", "signs": "agree"}, "entropy_at_298_K_J_mol_K": -151.3, "parting": ["Ni–C 2.19 Å, order 0.35; summed over that group's 5 donor atoms, 1.77", "H–O 0.98 Å, order 0.92"], "forming": ["Ni–O 4.99 Å, order 0.00", "H–C 2.21 Å, order 0.03"], "charge_on_the_first_reactants_atoms_e": 0.05, "spin_on_them": 1.99}]}], "rates": {"°C": [100, 200, 300, 400], "log10_rate_constant_cm3_per_molecule_and_s": {"ωB97M-V": [-23.5, -21.9, -20.7, -19.8], "PW6B95-D3(BJ)": [-24.2, -22.4, -21.1, -20.2], "PBE0-D3(BJ)": [-21.7, -20.3, -19.4, -18.7], "r²SCAN-D4": [-20.9, -19.6, -18.8, -18.2], "range": [3.3, 2.8, 2.3, 2.0]}, "ωB97M-V_log10_chance_per_collision": [-14.1, -12.5, -11.3, -10.5], "ωB97M-V_limited_at_300_°C_by": "a saddle", "ωB97M-V_tunnelling_factor_at_the_highest_saddle": [4.6, 2.5, 1.9, 1.6]}, "run_times": ["search over shapes, conformers and spins, with the learned potential OrbMol-v2 (33 atoms): 515 s on 16 vCPUs (AMD EPYC).", "ωB97X-D3(BJ) relaxations and vibrations, and single points in four functionals, in PySCF, 2 runs (21 to 33 atoms): 5,697 to 8,956 s each on 16 vCPUs (AMD EPYC, Intel Xeon).", "search over shapes, conformers and spins, with the learned potential OrbMol-v2, 3 runs (5 to 21 atoms): 21 to 219 s each on 4 vCPUs (AMD EPYC).", "ωB97X-D3(BJ) relaxations and vibrations, and single points in four functionals, in PySCF, 2 runs (5 to 17 atoms): 63 to 633 s each on 4 vCPUs (AMD EPYC).", "search for a reaction's path, with the learned potential OrbMol-v2, 2 runs (38 atoms): 2,235 to 2,997 s each on 16 vCPUs (AMD EPYC).", "ωB97X-D3(BJ) saddle search and vibrations, and single points in four functionals, in PySCF (38 atoms): 17,793 s on 16 vCPUs (AMD EPYC).", "ωB97X-D3(BJ) relaxation of a complex, its vibrations, and single points in four functionals, in PySCF (38 atoms): 13,831 s on 16 vCPUs (AMD EPYC)."]}